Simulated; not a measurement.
{"formula": "MgGa2Br8", "space_group": "C2/c", "property": "Bader charges", "method": {"name": "r²SCAN+rVV10, with Bader's analysis of the density", "program": "our DFT code", "known_error": "In our tests on over 100 crystals, our DFT code's and VASP's mean charges of an element differed by 0.01 e in the median, and by about 0.3 e at most, in perchlorates, where our DFT code's match a calculation with all the electrons."}, "notes": ["Sites are numbered by element in the order of the structure's list, and are given only where an element's atoms differ by 0.05 e or more.", "A Bader charge is not an oxidation state: in a salt it's usually smaller, and in an alloy it also counts how the atoms share the space.", "Our own script averages the atoms' charges, and gives any maximum of the density on a bond between two like atoms of a non-metal or metalloid to those atoms.", "The remaining notes are on the crystal's structure and ground state.", "The gap of a halide in r²SCAN+rVV10 is typically 25 to 35% too narrow, by our tests."], "values": {"mean_charges_e": {"Mg": 1.71, "Ga": 1.4, "Br": -0.56}, "charges_of_unlike_sites_e": {"Br1": -0.59, "Br2": -0.59, "Br3": -0.59, "Br4": -0.49}, "mean_basin_volumes_Å3": {"Mg": 6.0, "Ga": 12.6, "Br": 37.5}}, "structure": {"cell": {"a": 18.16, "b": 7.92, "c": 12.414, "beta": 131.92}, "sites": [["Mg", "4e", 0, -0.0083, 0.25], ["Ga", "8f", 0.0881, 0.2565, 0.5337], ["Br", "8f", 0.0746, 0.2323, 0.1934], ["Br", "8f", 0.0901, 0.2588, 0.7262], ["Br", "8f", 0.1597, 0.0076, 0.5304], ["Br", "8f", 0.1684, 0.4926, 0.5529]], "relaxed_in": "r²SCAN+rVV10", "starting_structure": "a guess, made by putting other elements into another crystal's structure, and relaxing or resizing it with learned potentials"}, "ground_state": {"method": "r²SCAN+rVV10", "program": "our DFT code", "energy_above_hull_meV_per_atom": 0, "magnetic_order": "none"}, "run_times": {"this_property": ["Our DFT code, r²SCAN+rVV10 single point with Bader charges (22 atoms, 60 k-points): 22 s on 16 vCPUs (Intel Xeon)."]}}